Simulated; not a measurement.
{"formula": "LiCrP2S6", "space_group": "C2/c", "property": "effective masses", "method": {"name": "r²SCAN+rVV10 without spin–orbit coupling or phonons, as the bare bands' conductivity masses, averaged over each edge's carriers at 300 K", "program": "The DFT code and BoltzTraP2 26.3.1"}, "notes": ["The layers lie in the ab plane.", "A carrier's mass is the harmonic mean over directions.", "The distance to the next band is the least at one k-point, among the states within 0.1 eV of the edge.", "The masses are averaged over magnetic domains.", "The moments are held in their order, which a real crystal may have lost at 300 K. Another order, even of nearly the same energy, can halve or double a heavy mass.", "The remaining notes are on the crystal's structure and ground state.", "Without a U, the gap in r²SCAN+rVV10 of a compound with moments on an open d shell can be several times too narrow.", "r²SCAN+rVV10 can choose the wrong magnetic order, or give one to a crystal that really has none."], "caution": "Some of these results are doubtful; see the notes after them.", "values": {"electron_mass_mₑ": 5.0, "electron_masses_by_direction_mₑ": {"at 5° from [10−1]": 2.9, "along b": 6.6, "at 24° from the normal to the bc plane": 9.7}, "electron_mass_within_layers_mₑ": 6.5, "electron_density_of_states_mass_mₑ": 5.7, "effective_density_of_conduction_states_at_300_K_per_cm3": 3.4e+20, "distance_to_the_next_conduction_band_of_its_spin_eV": 0.0, "hole_mass_mₑ": 4.8, "hole_masses_by_direction_mₑ": {"at 17° from [10−1]": 2.9, "along b": 6.8, "at 13° from [101]": 8.1}, "hole_mass_within_layers_mₑ": 5.0, "hole_density_of_states_mass_mₑ": 6.9, "effective_density_of_valence_states_at_300_K_per_cm3": 4.5e+20, "distance_to_the_next_valence_band_of_its_spin_eV": 0.0}, "structure": {"cell": {"a": 6.778, "b": 10.339, "c": 11.69, "beta": 94.69}, "sites": [["Li", "4e", 0, 0.1508, 0.25], ["Cr", "4e", 0, 0.5126, 0.25], ["P", "8f", 0.1492, 0.1638, 0.7188], ["S", "8f", 0.149, 0.3309, 0.6274], ["S", "8f", 0.1559, 0.3453, 0.1396], ["S", "8f", 0.1947, 0.0043, 0.6241]], "relaxed_in": "r²SCAN+rVV10", "starting_structure": "a guess, made by putting other elements into another crystal's structure, and relaxing or resizing it with learned potentials"}, "ground_state": {"method": "r²SCAN+rVV10", "program": "dft", "energy_above_hull_meV_per_atom": 0, "magnetic_order": "antiferromagnetic"}, "notes_on_the_results": {"notes": ["The magnetic cell is twice as large as the crystal's primitive cell. That folds the bands, so the next band can be the same one, brought from another wavevector."], "on_the_method": {"known_error": "We have no test on magnets or on bands as narrow as its electrons' and holes', whose masses depend strongly on the functional, and whose real carriers often hop as small polarons."}}, "run_times": {"this_property": ["r²SCAN+rVV10 single point with band energies, 7 runs (40 atoms, 64 k-points, spin-polarised): from 37 s (bands at 1 k-point) to 5.6 min (bands at 282 k-points) on 16 vCPUs, summing to 23 min.", "BoltzTraP2, band interpolation and Boltzmann transport (40 atoms, 28 bands, 661 irreducible k-points): 31 s on 4 vCPUs (AMD EPYC).", "Together these used 6.3 vCPU-hours."]}}